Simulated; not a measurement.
{"series": "Reactions of ReCl5 in the gas: exchange at Re–Cl", "what_changes": "the other molecule", "about": "These values are gathered from the members' own records, and the series may have further members that aren't given here. A pair of members is compared in the methods that have both. The methods disagree on it if two put it in opposite orders, each by more than any stated margin, and it's otherwise too close to tell if one is within that margin. Signs are counted likewise. A percentage is null where the mean size is within the margin. Agreement between methods doesn't show that they're right.", "quantities": [{"quantity": "the reaction's enthalpy at 298 K, in kJ/mol", "methods_and_checks": ["Single points in def2-TZVPD in PySCF, on ωB97X-D3(BJ) structures (or in a few cases ωB97X-V's) that the learned potential OrbMol-v2 proposed, with harmonic thermal terms. Each is one reaction of free molecules in the gas, which was listed by rule, and the pair may react faster in another way. Against measurements on small molecules, ωB97M-V missed three of our five marks. Its reaction enthalpies are off by 7 kJ/mol on average (8%) in 27 cases with no transition metal, which passed, and by 20 (24%) in 14 with one, which missed. Its 16 rates of abstraction are off threefold on average, which passed. Its 12 other rates are off twentyfold, and their changes between like cases by 106%, which missed. The worst are its only two of transition metals: Ti(NMe2)4 with NH3 is ten million times too slow, for no known reason, and Fe(CO)4 with H2, which changes spin, 20,000 times too fast. Its 20 activation energies are off by 7 kJ/mol (42%), which missed. In that order CCSD(T), which lacks that Ti case, is off by 6%, 16%, elevenfold, eightfold and 21%. Four more cases have no calculated rate. Nearly all the rates are of silanes and germanes, and none is of Mo, W, Ru, Rh or Ir, nor of an exchange between centres, a silylation, an addition to an oxo or a transfer of O."], "members": [{"member": "ReCl5 + (CH3)2NNH2 → Re(CH3N(CH3)NH)Cl4 + HCl (ReCl5 as a triplet) (Re(CH3N(CH3)NH)Cl4 as a triplet)", "note": "Its own record has doubts.", "ωB97M-V": -83.2, "PW6B95-D3(BJ)": -71.5, "PBE0-D3(BJ)": -71.2, "r²SCAN-D4": -71.7}, {"member": "ReCl5 + (CH3)3CNH2 → Re((CH3)3CNH)Cl4 + HCl (ReCl5 as a triplet) (Re((CH3)3CNH)Cl4 as a triplet)", "note": "Its own record has doubts.", "ωB97M-V": -63.2, "PW6B95-D3(BJ)": -56.1, "PBE0-D3(BJ)": -59.7, "r²SCAN-D4": -53.5}, {"member": "ReCl5 + Al(C2H5)3 → Re(C2H5)Cl4 + Al(C2H5)2Cl (ReCl5 as a triplet) (Re(C2H5)Cl4 as a triplet)", "note": "Its own record has doubts.", "ωB97M-V": -136.8, "PW6B95-D3(BJ)": -130.0, "PBE0-D3(BJ)": -129.0, "r²SCAN-D4": -124.4}, {"member": "ReCl5 + Al(CH3)3 → Re(CH3)Cl4 + Al(CH3)2Cl (ReCl5 as a triplet) (Re(CH3)Cl4 as a triplet)", "note": "Its own record has doubts.", "ωB97M-V": -118.1, "PW6B95-D3(BJ)": -109.9, "PBE0-D3(BJ)": -111.5, "r²SCAN-D4": -108.5}, {"member": "ReCl5 + Al(N(CH3)2)3 → Re(N(CH3)2)Cl4 + Al(N(CH3)2)2Cl (ReCl5 as a triplet) (Re(N(CH3)2)Cl4 as a triplet)", "note": "Its own record has doubts.", "ωB97M-V": -145.1, "PW6B95-D3(BJ)": -138.7, "PBE0-D3(BJ)": -142.5, "r²SCAN-D4": -139.8}, {"member": "ReCl5 + AlH(CH3)2 → ReHCl4 + Al(CH3)2Cl (ReCl5 as a triplet) (ReHCl4 as a triplet)", "note": "Its own record has doubts.", "ωB97M-V": -117.8, "PW6B95-D3(BJ)": -107.3, "PBE0-D3(BJ)": -109.5, "r²SCAN-D4": -106.5}, {"member": "ReCl5 + AlH3 → ReHCl4 + AlH2Cl (ReCl5 as a triplet) (ReHCl4 as a triplet)", "note": "Its own record has doubts.", "ωB97M-V": -108.5, "PW6B95-D3(BJ)": -98.3, "PBE0-D3(BJ)": -100.0, "r²SCAN-D4": -97.5}, {"member": "ReCl5 + AlI3 → ReCl4I + AlClI2 (ReCl5 as a triplet) (ReCl4I as a triplet)", "note": "Its own record has doubts.", "ωB97M-V": -23.3, "PW6B95-D3(BJ)": -27.3, "PBE0-D3(BJ)": -23.7, "r²SCAN-D4": -24.2}, {"member": "ReCl5 + BH3 → ReHCl4 + BH2Cl (ReCl5 as a triplet) (ReHCl4 as a triplet)", "note": "Its own record has doubts.", "ωB97M-V": -44.2, "PW6B95-D3(BJ)": -36.6, "PBE0-D3(BJ)": -39.8, "r²SCAN-D4": -33.4}, {"member": "ReCl5 + CH3CH(CH3)OH → Re(CH3CH(CH3)O)Cl4 + HCl (ReCl5 as a triplet) (Re(CH3CH(CH3)O)Cl4 as a triplet)", "note": "Its own record has doubts.", "ωB97M-V": -39.9, "PW6B95-D3(BJ)": -33.0, "PBE0-D3(BJ)": -32.1, "r²SCAN-D4": -37.3}, {"member": "ReCl5 + CH3OH → Re(CH3O)Cl4 + HCl (ReCl5 as a triplet) (Re(CH3O)Cl4 as a triplet)", "note": "Its own record has doubts.", "ωB97M-V": -30.5, "PW6B95-D3(BJ)": -22.9, "PBE0-D3(BJ)": -22.0, "r²SCAN-D4": -29.4}, {"member": "ReCl5 + H2O2 → Re(OOH)Cl4 + HCl (ReCl5 as a triplet) (Re(OOH)Cl4 as a triplet)", "note": "Its own record has doubts.", "ωB97M-V": -19.3, "PW6B95-D3(BJ)": -17.4, "PBE0-D3(BJ)": -20.7, "r²SCAN-D4": -37.5}, {"member": "ReCl5 + HCOOH → Re(HCOO)Cl4 + HCl (ReCl5 as a triplet) (Re(HCOO)Cl4 as a triplet)", "note": "Its own record has doubts.", "ωB97M-V": -6.4, "PW6B95-D3(BJ)": 4.6, "PBE0-D3(BJ)": 9.1, "r²SCAN-D4": -6.3}, {"member": "ReCl5 + HI → ReCl4I + HCl (ReCl5 as a triplet) (ReCl4I as a triplet)", "note": "Its own record has doubts.", "ωB97M-V": -11.2, "PW6B95-D3(BJ)": -19.3, "PBE0-D3(BJ)": -18.0, "r²SCAN-D4": -12.4}, {"member": "ReCl5 + HN(CH3)2 → Re(N(CH3)2)Cl4 + HCl (ReCl5 as a triplet) (Re(N(CH3)2)Cl4 as a triplet)", "note": "Its own record has doubts.", "ωB97M-V": -64.4, "PW6B95-D3(BJ)": -56.6, "PBE0-D3(BJ)": -58.8, "r²SCAN-D4": -57.3}, {"member": "ReCl5 + N2H4 → Re(NH2NH)Cl4 + HCl (ReCl5 as a triplet) (Re(NH2NH)Cl4 as a triplet)", "note": "Its own record has doubts.", "ωB97M-V": -74.6, "PW6B95-D3(BJ)": -71.4, "PBE0-D3(BJ)": -76.7, "r²SCAN-D4": -79.9}, {"member": "ReCl5 + Si2Cl6 → Re(SiCl3)Cl4 + SiCl4 (ReCl5 as a triplet) (Re(SiCl3)Cl4 as a triplet)", "note": "Its own record has doubts.", "ωB97M-V": -53.0, "PW6B95-D3(BJ)": -46.6, "PBE0-D3(BJ)": -36.9, "r²SCAN-D4": -32.0}, {"member": "ReCl5 + Si2H6 → Re(SiH3)Cl4 + SiH3Cl (ReCl5 as a triplet) (Re(SiH3)Cl4 as a triplet)", "note": "Its own record has doubts.", "ωB97M-V": -73.0, "PW6B95-D3(BJ)": -60.1, "PBE0-D3(BJ)": -55.5, "r²SCAN-D4": -48.3}, {"member": "ReCl5 + Si2H6 → ReHCl4 + SiH3SiH2Cl (ReCl5 as a triplet) (ReHCl4 as a triplet)", "note": "Its own record has doubts.", "ωB97M-V": -31.2, "PW6B95-D3(BJ)": -20.2, "PBE0-D3(BJ)": -22.6, "r²SCAN-D4": -15.9}, {"member": "ReCl5 + SiH(CH3)3 → ReHCl4 + SiCl(CH3)3 (ReCl5 as a triplet) (ReHCl4 as a triplet)", "note": "Its own record has doubts.", "ωB97M-V": -61.3, "PW6B95-D3(BJ)": -48.4, "PBE0-D3(BJ)": -52.0, "r²SCAN-D4": -46.5}, {"member": "ReCl5 + SiH2Cl2 → Re(SiHCl2)Cl4 + HCl (ReCl5 as a triplet) (Re(SiHCl2)Cl4 as a triplet)", "note": "Its own record has doubts.", "ωB97M-V": 28.6, "PW6B95-D3(BJ)": 29.2, "PBE0-D3(BJ)": 30.2, "r²SCAN-D4": 46.1}, {"member": "ReCl5 + SiH2Cl2 → ReHCl4 + SiHCl3 (ReCl5 as a triplet) (ReHCl4 as a triplet)", "note": "Its own record has doubts.", "ωB97M-V": -40.2, "PW6B95-D3(BJ)": -28.4, "PBE0-D3(BJ)": -31.3, "r²SCAN-D4": -26.6}, {"member": "ReCl5 + SiH2I2 → ReCl4I + SiH2ClI (ReCl5 as a triplet) (ReCl4I as a triplet)", "note": "Its own record has doubts.", "ωB97M-V": -26.8, "PW6B95-D3(BJ)": -31.3, "PBE0-D3(BJ)": -27.2, "r²SCAN-D4": -26.5}, {"member": "ReCl5 + SiH3N(CH3)2 → Re(N(CH3)2)Cl4 + SiH3Cl (ReCl5 as a triplet) (Re(N(CH3)2)Cl4 as a triplet)", "note": "Its own record has doubts.", "ωB97M-V": -104.0, "PW6B95-D3(BJ)": -98.8, "PBE0-D3(BJ)": -100.9, "r²SCAN-D4": -99.6}, {"member": "ReCl5 + SiH4 → Re(SiH3)Cl4 + HCl (ReCl5 as a triplet) (Re(SiH3)Cl4 as a triplet)", "note": "Its own record has doubts.", "ωB97M-V": 19.8, "PW6B95-D3(BJ)": 26.8, "PBE0-D3(BJ)": 22.3, "r²SCAN-D4": 37.2}, {"member": "ReCl5 + SiHCl3 → Re(SiCl3)Cl4 + HCl (ReCl5 as a triplet) (Re(SiCl3)Cl4 as a triplet)", "note": "Its own record has doubts.", "ωB97M-V": 42.1, "PW6B95-D3(BJ)": 40.5, "PBE0-D3(BJ)": 42.1, "r²SCAN-D4": 57.3}, {"member": "ReCl5 + Zn(C2H5)2 → Re(C2H5)Cl4 + Zn(C2H5)Cl (ReCl5 as a triplet) (Re(C2H5)Cl4 as a triplet)", "note": "Its own record has doubts.", "ωB97M-V": -124.3, "PW6B95-D3(BJ)": -117.8, "PBE0-D3(BJ)": -117.3, "r²SCAN-D4": -109.8}], "agreement": {"margin": 4.0, "all methods": {"on_each_member's_sign": {"agree": 26, "disagree": 1}, "on_each_pair's_order": {"agree": 309, "disagree": 14, "too_close_to_tell": 28}}, "PW6B95-D3(BJ) against ωB97M-V": {"on_each_member's_sign": {"agree": 26, "disagree": 1}, "on_each_pair's_order": {"agree": 323, "disagree": 3, "too_close_to_tell": 25}, "mean_difference": 6.04, "mean_absolute_difference_as_percent_of_the_mean_size": 11.8, "mean_absolute_difference_in_changes_between_members_as_percent_of_their_mean_size": 10.3}, "PBE0-D3(BJ) against ωB97M-V": {"on_each_member's_sign": {"agree": 26, "disagree": 1}, "on_each_pair's_order": {"agree": 327, "disagree": 3, "too_close_to_tell": 21}, "mean_difference": 5.73, "mean_absolute_difference_as_percent_of_the_mean_size": 10.5, "mean_absolute_difference_in_changes_between_members_as_percent_of_their_mean_size": 11.3}, "r²SCAN-D4 against ωB97M-V": {"on_each_member's_sign": {"agree": 27, "disagree": 0}, "on_each_pair's_order": {"agree": 315, "disagree": 12, "too_close_to_tell": 24}, "mean_difference": 8.36, "mean_absolute_difference_as_percent_of_the_mean_size": 16.4, "mean_absolute_difference_in_changes_between_members_as_percent_of_their_mean_size": 17.4}}}, {"quantity": "the enthalpy of the fastest path's highest saddle over the free reactants at 298 K, in kJ/mol", "methods_and_checks": ["Single points in def2-TZVPD in PySCF, on ωB97X-D3(BJ) structures (or in a few cases ωB97X-V's) that the learned potential OrbMol-v2 proposed, with harmonic thermal terms. Each is one reaction of free molecules in the gas, which was listed by rule, and the pair may react faster in another way. Against measurements on small molecules, ωB97M-V missed three of our five marks. Its reaction enthalpies are off by 7 kJ/mol on average (8%) in 27 cases with no transition metal, which passed, and by 20 (24%) in 14 with one, which missed. Its 16 rates of abstraction are off threefold on average, which passed. Its 12 other rates are off twentyfold, and their changes between like cases by 106%, which missed. The worst are its only two of transition metals: Ti(NMe2)4 with NH3 is ten million times too slow, for no known reason, and Fe(CO)4 with H2, which changes spin, 20,000 times too fast. Its 20 activation energies are off by 7 kJ/mol (42%), which missed. In that order CCSD(T), which lacks that Ti case, is off by 6%, 16%, elevenfold, eightfold and 21%. Four more cases have no calculated rate. Nearly all the rates are of silanes and germanes, and none is of Mo, W, Ru, Rh or Ir, nor of an exchange between centres, a silylation, an addition to an oxo or a transfer of O."], "members": [{"member": "ReCl5 + (CH3)2NNH2 → Re(CH3N(CH3)NH)Cl4 + HCl (ReCl5 as a triplet) (Re(CH3N(CH3)NH)Cl4 as a triplet)", "note": "Its own record has doubts.", "ωB97M-V": -69.1, "PW6B95-D3(BJ)": -61.2, "PBE0-D3(BJ)": -69.1, "r²SCAN-D4": -71.6}, {"member": "ReCl5 + (CH3)3CNH2 → Re((CH3)3CNH)Cl4 + HCl (ReCl5 as a triplet) (Re((CH3)3CNH)Cl4 as a triplet)", "note": "Its own record has doubts.", "ωB97M-V": 0.3, "PW6B95-D3(BJ)": 5.0, "PBE0-D3(BJ)": -4.6, "r²SCAN-D4": -11.4}, {"member": "ReCl5 + Al(CH3)3 → Re(CH3)Cl4 + Al(CH3)2Cl (ReCl5 as a triplet) (Re(CH3)Cl4 as a triplet)", "note": "Its own record has doubts.", "ωB97M-V": -30.8, "PW6B95-D3(BJ)": -35.9, "PBE0-D3(BJ)": -32.3, "r²SCAN-D4": -33.1}, {"member": "ReCl5 + Al(N(CH3)2)3 → Re(N(CH3)2)Cl4 + Al(N(CH3)2)2Cl (ReCl5 as a triplet) (Re(N(CH3)2)Cl4 as a triplet)", "note": "Its own record has doubts.", "ωB97M-V": -33.3, "PW6B95-D3(BJ)": -43.1, "PBE0-D3(BJ)": -39.6, "r²SCAN-D4": -49.4}, {"member": "ReCl5 + BH3 → ReHCl4 + BH2Cl (ReCl5 as a triplet) (ReHCl4 as a triplet)", "note": "Its own record has doubts.", "ωB97M-V": -23.4, "PW6B95-D3(BJ)": -30.1, "PBE0-D3(BJ)": -33.1, "r²SCAN-D4": -27.7}, {"member": "ReCl5 + CH3CH(CH3)OH → Re(CH3CH(CH3)O)Cl4 + HCl (ReCl5 as a triplet) (Re(CH3CH(CH3)O)Cl4 as a triplet)", "note": "Its own record has doubts.", "ωB97M-V": -9.6, "PW6B95-D3(BJ)": -3.4, "PBE0-D3(BJ)": -9.6, "r²SCAN-D4": -25.1}, {"member": "ReCl5 + CH3OH → Re(CH3O)Cl4 + HCl (ReCl5 as a triplet) (Re(CH3O)Cl4 as a triplet)", "note": "Its own record has doubts.", "ωB97M-V": -2.8, "PW6B95-D3(BJ)": 2.7, "PBE0-D3(BJ)": -4.0, "r²SCAN-D4": -20.9}, {"member": "ReCl5 + H2O2 → Re(OOH)Cl4 + HCl (ReCl5 as a triplet) (Re(OOH)Cl4 as a triplet)", "note": "Its own record has doubts.", "ωB97M-V": 12.4, "PW6B95-D3(BJ)": 15.4, "PBE0-D3(BJ)": 6.0, "r²SCAN-D4": -16.5}, {"member": "ReCl5 + HI → ReCl4I + HCl (ReCl5 as a triplet) (ReCl4I as a triplet)", "note": "Its own record has doubts.", "ωB97M-V": 24.2, "PW6B95-D3(BJ)": 12.5, "PBE0-D3(BJ)": 4.6, "r²SCAN-D4": 0.6}, {"member": "ReCl5 + HN(CH3)2 → Re(N(CH3)2)Cl4 + HCl (ReCl5 as a triplet) (Re(N(CH3)2)Cl4 as a triplet)", "note": "Its own record has doubts.", "ωB97M-V": 8.3, "PW6B95-D3(BJ)": 13.3, "PBE0-D3(BJ)": 4.4, "r²SCAN-D4": -5.2}, {"member": "ReCl5 + N2H4 → Re(NH2NH)Cl4 + HCl (ReCl5 as a triplet) (Re(NH2NH)Cl4 as a triplet)", "note": "Its own record has doubts.", "ωB97M-V": -51.3, "PW6B95-D3(BJ)": -43.2, "PBE0-D3(BJ)": -54.5, "r²SCAN-D4": -58.9}, {"member": "ReCl5 + Si2H6 → Re(SiH3)Cl4 + SiH3Cl (ReCl5 as a triplet) (Re(SiH3)Cl4 as a triplet)", "note": "Its own record has doubts.", "ωB97M-V": 84.6, "PW6B95-D3(BJ)": 66.6, "PBE0-D3(BJ)": 66.2, "r²SCAN-D4": 69.4}, {"member": "ReCl5 + Si2H6 → ReHCl4 + SiH3SiH2Cl (ReCl5 as a triplet) (ReHCl4 as a triplet)", "note": "Its own record has doubts.", "ωB97M-V": 37.5, "PW6B95-D3(BJ)": 36.9, "PBE0-D3(BJ)": 36.1, "r²SCAN-D4": 43.6}, {"member": "ReCl5 + SiH(CH3)3 → ReHCl4 + SiCl(CH3)3 (ReCl5 as a triplet) (ReHCl4 as a triplet)", "note": "Its own record has doubts.", "ωB97M-V": 5.2, "PW6B95-D3(BJ)": 9.6, "PBE0-D3(BJ)": 7.7, "r²SCAN-D4": 13.0}, {"member": "ReCl5 + SiH2Cl2 → ReHCl4 + SiHCl3 (ReCl5 as a triplet) (ReHCl4 as a triplet)", "note": "Its own record has doubts.", "ωB97M-V": 50.7, "PW6B95-D3(BJ)": 48.3, "PBE0-D3(BJ)": 47.9, "r²SCAN-D4": 53.7}, {"member": "ReCl5 + SiH2I2 → ReCl4I + SiH2ClI (ReCl5 as a triplet) (ReCl4I as a triplet)", "note": "Its own record has doubts.", "ωB97M-V": 49.9, "PW6B95-D3(BJ)": 39.5, "PBE0-D3(BJ)": 41.0, "r²SCAN-D4": 42.5}, {"member": "ReCl5 + SiH3N(CH3)2 → Re(N(CH3)2)Cl4 + SiH3Cl (ReCl5 as a triplet) (Re(N(CH3)2)Cl4 as a triplet)", "note": "Its own record has doubts.", "ωB97M-V": -15.9, "PW6B95-D3(BJ)": -13.6, "PBE0-D3(BJ)": -10.3, "r²SCAN-D4": -10.2}, {"member": "ReCl5 + SiH4 → Re(SiH3)Cl4 + HCl (ReCl5 as a triplet) (Re(SiH3)Cl4 as a triplet)", "note": "Its own record has doubts.", "ωB97M-V": 94.1, "PW6B95-D3(BJ)": 90.8, "PBE0-D3(BJ)": 79.7, "r²SCAN-D4": 85.4}, {"member": "ReCl5 + SiHCl3 → Re(SiCl3)Cl4 + HCl (ReCl5 as a triplet) (Re(SiCl3)Cl4 as a triplet)", "note": "Its own record has doubts.", "ωB97M-V": 123.1, "PW6B95-D3(BJ)": 114.3, "PBE0-D3(BJ)": 105.0, "r²SCAN-D4": 108.8}, {"member": "ReCl5 + Zn(C2H5)2 → Re(C2H5)Cl4 + Zn(C2H5)Cl (ReCl5 as a triplet) (Re(C2H5)Cl4 as a triplet)", "note": "Its own record has doubts.", "ωB97M-V": -19.2, "PW6B95-D3(BJ)": -24.3, "PBE0-D3(BJ)": -20.5, "r²SCAN-D4": -23.7}], "agreement": {"margin": 4.0, "all methods": {"on_each_member's_sign": {"agree": 14, "disagree": 3, "too_close_to_tell": 3}, "on_each_pair's_order": {"agree": 168, "disagree": 7, "too_close_to_tell": 15}}, "PW6B95-D3(BJ) against ωB97M-V": {"on_each_member's_sign": {"agree": 17, "disagree": 0, "too_close_to_tell": 3}, "on_each_pair's_order": {"agree": 179, "disagree": 0, "too_close_to_tell": 11}, "mean_difference": -1.74, "mean_absolute_difference_as_percent_of_the_mean_size": 17.3, "mean_absolute_difference_in_changes_between_members_as_percent_of_their_mean_size": 15.5}, "PBE0-D3(BJ) against ωB97M-V": {"on_each_member's_sign": {"agree": 18, "disagree": 0, "too_close_to_tell": 2}, "on_each_pair's_order": {"agree": 178, "disagree": 0, "too_close_to_tell": 12}, "mean_difference": -5.69, "mean_absolute_difference_as_percent_of_the_mean_size": 17.4, "mean_absolute_difference_in_changes_between_members_as_percent_of_their_mean_size": 14.2}, "r²SCAN-D4 against ωB97M-V": {"on_each_member's_sign": {"agree": 15, "disagree": 2, "too_close_to_tell": 3}, "on_each_pair's_order": {"agree": 172, "disagree": 7, "too_close_to_tell": 11}, "mean_difference": -8.58, "mean_absolute_difference_as_percent_of_the_mean_size": 29.1, "mean_absolute_difference_in_changes_between_members_as_percent_of_their_mean_size": 20.5}}}]}